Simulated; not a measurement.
{"formula": "Mn12P5", "space_group": "I4/m", "property": "plasma frequency and Fermi velocity", "method": {"name": "r²SCAN", "program": "The DFT code and BoltzTraP2 26.3.1", "known_error": "In our tests on 28 metals, its plasma frequencies missed the measured ones by 13% in the median and were mostly too high, most of all in the magnets Fe and FeSn, at 1.7 and 2.6 times the measured."}, "notes": ["BoltzTraP2 interpolated the bands from 395 irreducible k-points. The sums over the Fermi surface are at 300 K, without spin–orbit coupling. The plasma frequency is Drude's, unscreened. All electrons are taken to have one mean free path λ, which isn't calculated. Correlations that make electrons heavier are left out.", "These are the figures of the magnetic order that is given, and can change much with that order.", "The remaining notes are on the crystal's structure and ground state.", "r²SCAN can give a metal moments that are too large, or that the real one lacks, and can choose the wrong order.", "r²SCAN's large moments on Mn made several metals' volumes over 5% too large in our tests."], "values": {"plasma_frequency_eV": 2.08, "rms_fermi_velocity_1e5_m_per_s": 2.28, "resistivity_times_mean_free_path_1e-16_ohm_m2": 27.5, "lowest_plasma_frequency_eV": 2.05, "highest_plasma_frequency_eV": 2.15, "resistivity_times_mean_free_path_along_best_axis_1e-16_ohm_m2": 24.9, "resistivity_times_mean_free_path_along_worst_axis_1e-16_ohm_m2": 29.0, "spin_polarisation_of_current_percent": -34}, "structure": {"cell": {"a": 8.997, "c": 5.168}, "sites": [["Mn", "8h", 0.0636, 0.3601, 0], ["Mn", "16i", 0.1166, 0.8172, 0.2462], ["P", "2a", 0, 0, 0], ["P", "8h", 0.198, 0.5871, 0]], "relaxed_in": "r²SCAN", "starting_structure": "a guess, made by putting other elements into another crystal's structure, and relaxing or resizing it with learned potentials"}, "ground_state": {"method": "r²SCAN", "program": "dft", "energy_above_hull_meV_per_atom": 56, "magnetic_order": "ferrimagnetic"}, "notes_on_the_results": {"notes": ["The plasma frequency is 2.05 eV in the ab plane and 2.15 along c, with a root mean square of 2.08.", "The resistivity times λ is 29.0 × 10⁻¹⁶ Ω m² in the ab plane and 24.9 along c, with a harmonic mean of 27.5.", "The mean plasma frequency is 1.19 eV for the majority spin and 1.71 eV for the minority spin, which add in squares. In these sums the two spins have 0.14 and 0.25 states per eV and atom, with root-mean-square velocities of 2.17 and 2.33 × 10⁵ m/s. With one relaxation time, the current's spin polarisation is 34%, in favour of the minority spin."]}, "run_times": {"this_property": ["r²SCAN single point with band energies, 5 runs (17 atoms, 500 k-points, spin-polarised): from 15 s (bands at 56 k-points) to 1.8 min (bands at 320 k-points) on 16 vCPUs, summing to 3.9 min.", "BoltzTraP2, band interpolation and Boltzmann transport, 3 runs (17 atoms): from 4 s (15 bands, 56 irreducible k-points) to 6 s (16 bands, 395 irreducible k-points) on 4 vCPUs (Intel Xeon), summing to 15 s.", "Together these used 63 vCPU-minutes."]}}